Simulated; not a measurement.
{"material": "Pm-3m FeCo(110) on Pn-3m SiC₂N₄(110)", "family": "metals on semiconductors and insulators", "design": {"substrate": "SiC2N4", "film": "FeCo", "fit": 1}, "method": "One abrupt interface between two stoichiometric slabs in vacuum, at 0 K, with the film strained to the substrate. Indices are on the axes of each space group's standard setting. Each crystal was relaxed beforehand in r²SCAN+rVV10 in VASP. The learned potential PET-MAD ranked its faces and endings, and with D3 chose the arrangement, and but for magnetic metals and some other magnets set the film's thinning and inner displacements and each slab's far face, which DFT holds as they are. r²SCAN+rVV10 in our DFT code (PAW, 480 eV, dipole correction) relaxed up to 6 Å on each side of the interface, and the same atoms of each slab alone, for up to three pairs of endings. The values are those of the pair with the highest work of separation less the cost of its two cuts, which is the potential's less what the bare slabs gain in DFT. Band edges are those of the unstrained bulk crystals in HSE06, plus any spin–orbit shift from r²SCAN in VASP, lined up by the atoms' potentials in each slab's middle, and followed to the interface along any field there.", "check_against_measurements": {"summary": "The barriers were compared with published measurements on 249 pairs, whatever face was measured and with a pair's two barriers related by its measured gap, and were 0.45 eV off for electrons and 0.53 for holes (root mean square), with the largest misses on wide gaps. Their differences between two substrates under one metal beat predicting none, though for electrons only narrowly without the gaps of over 5 eV, but those between two metals on one substrate didn't: they were 0.44 eV off against 0.38, though 70% of those measured at 0.2 eV or more had the right sign. The works were compared with those of 62 pairs, mostly from liquid drops on ceramics or glass and then raised by 28% (the median by which the solid metals' calculated surface energies exceed their liquids' measured surface tensions), and were 0.76 J/m² too high on average, most of all on nitrides, SiC and diamond, and their differences were worse than predicting none (1.04 against 0.54 J/m²). The dipole is unchecked. Where two metals' barriers were calculated to differ by 0.65 eV or more, the measured difference was typically a third of that, so a ranking of metals is the calculation's, and may not hold in real contacts. The 25 electron barriers that were calculated at 0.6 eV or less, with 1.5 eV or more for holes, were 0.5 eV too low on average. About a fifth of the library was added after this comparison: most of its magnets, ordered alloys and semimetals, every crystal of over 24 atoms, and those with Pr, Nd or a noble gas. Eleven electron barriers with those metals, seven of them Cr's, were then 0.77 eV off, or 0.43 without Cr on BN, which was 2.2 eV too low. Three more were stopped unfinished.", "properties": {"electron barrier": {"bar": "missed, with an error in a change of substrate of 0.63 eV, against a bar of 0.40 and 1.31 for predicting no change", "least_change_taken_as_resolved": "0.65 eV"}, "hole barrier": {"bar": "missed, with an error in a change of substrate of 0.80 eV, against a bar of 0.40 and 1.71 for predicting no change", "least_change_taken_as_resolved": "0.8 eV"}}, "failed": {"a barrier's change between two metals on one substrate": "an error of 0.44 eV, against a bar of 0.40 and 0.38 for predicting no change", "work of separation": "an error in a change of 1.04 J/m², against a bar of 0.45 and 0.54 for predicting no change"}}, "known_limit": "Against measurements of liquid metals on crystals with a gap, this method's works of separation did worse than predicting no change. They are those of ideal, clean faces, and can be many times the measured ones, above all on diamond, SiC and nitrides.", "warnings": ["Nothing tests how far the two crystals would react in time, or whether this interface could be grown. Other faces, endings or oxygen contents can give very different values."], "caution": "Some of these results are doubtful; see the notes after them.", "substrate": {"formula": "SiC2N4", "space_group": "Pn-3m", "lattice_lengths_A": [6.639, 6.639, 6.639], "face": "(110)", "cells_in_the_ending": 1, "outer_planes_before_relaxing": "N, C at 1.0 Å, N at 2.0 Å (the cut goes through a plane of N₂, and leaves it partly filled, with N)", "on_the_relaxed_bare_face": "each element's outermost atom lies at a depth of 0.0 Å for N, 0.0 Å for C and 0.7 Å for Si", "hse06_gap_eV": 5.56, "r2scan_rvv10_gap_without_spin_orbit_coupling_eV": 4.79, "spin_orbit_coupling_included": false, "bare_ionisation_energy_eV": 7.14, "bare_electron_affinity_eV": 1.58}, "film": {"formula": "FeCo", "space_group": "Pm-3m", "lattice_lengths_A": [2.828, 2.828, 2.828], "face": "(110)", "cells_in_the_ending": 1, "outer_planes_before_relaxing": "FeCo, FeCo at 2.0 Å", "on_the_relaxed_bare_face": "each element's outermost atom lies at a depth of 0.0 Å for Fe and 0.2 Å for Co", "note": "The lattice lengths are the unstrained crystal's, and the bare levels the strained film's.", "bare_work_function_eV": 5.17}, "fit": "6 cells of FeCo(110) on 1 of SiC₂N₄(110), with [1-12] along [001], in 62.3 Å² and 128 atoms; the film is strained by −4.2% and −4.2% in the plane and +4.6% along its normal", "values": {"electron_barrier_eV": 3.08, "hole_barrier_eV": 2.48, "work_of_separation_J_per_m2": 0.98, "shortest_distance_across_A": 2.02, "interface_dipole_eV": 0.51}, "standard_errors": {"electron_barrier_eV": 0.11, "hole_barrier_eV": 0.11, "interface_dipole_eV": 0.11}, "definitions": {"electron_barrier_eV": "The substrate's conduction edge less the Fermi level.", "hole_barrier_eV": "The Fermi level less the substrate's valence edge.", "work_of_separation_J_per_m2": "The energy to part the interface into two relaxed slabs, with the film still strained.", "shortest_distance_across_A": "The shortest distance between an atom of the substrate and one of the film.", "interface_dipole_eV": "How far joining raises the film's levels against the substrate's, from where a common vacuum level puts them.", "standard_errors": "Rough allowances for tied endings, a field in a slab, charge in r²SCAN's bands or a semimetal's gap on the k-mesh. They aren't statistical, and leave out the method's own error."}, "search": ["the learned potential PET-MAD, with D3's dispersion, relaxed 32 placings, and has a work of separation of 0.48 J/m² for this one", "SiC₂N₄ ends, before relaxing and in one cell of its face, in N, C at 1.0 Å, N at 2.0 Å (the cut goes through a plane of N₂, and leaves it partly filled, with N)", "FeCo ends, before relaxing and in one cell of its face, in FeCo, FeCo at 2.0 Å", "the potential has no spin, and was given Cr in place of Fe and Ni in place of Co", "in the search, ferromagnetic FeCo kept its bulk's structure throughout"], "other_endings": [], "bonding": "shortest distance across 2.02 Å (Co–N, the film's atom first); contacts within 1.17 times their covalent radii and 0.7 Å of both atoms' shortest: Co–N 1.6 per nm² at 2.02 Å, Fe–N 4.8 per nm² at 2.02–2.20 Å, Co–Si 1.6 per nm² at 2.26 Å, Fe–C 1.6 per nm² at 2.36 Å, Fe–Si 1.6 per nm² at 2.84 Å", "structure": {"cell_A": [[6.639, 0.0, 0.0], [0.0, 9.39, 0.0], [0.0, 0.0, 44.8]], "symbols": "N C N Si Si C C N N N N N N C C N N Si Si C C N N N N N N C C N N Si Si C C N N N N N N C C N N Si Si C C N N N N N C N Fe Co Fe Co Fe Co Fe Co Fe Co Fe Co Fe Co Fe Co Fe Co Fe Co Fe Co Fe Co Fe Co Fe Co Fe Co Fe Co Fe Co Fe Co Fe Co Fe Co Fe Co Fe Co Fe Co Fe Co Fe Co Fe Co Fe Co Fe Co Fe Co Fe Co Fe Co Fe Co Fe Co Fe Co Fe Co Fe Co", "substrate_atoms": 56, "positions_from_the_learned_potential_A": [[1.83, 4.97, 7.14], [1.46, 5.06, 8.26], [1.13, 5.14, 9.48], [6.59, 5.15, 10.59], [3.69, 0.44, 11.12], [4.73, 7.36, 10.72], [5.07, 2.67, 10.48], [3.88, 8.24, 10.96], [5.46, 6.46, 10.5], [4.66, 1.5, 10.37], [5.55, 3.74, 10.55], [2.43, 1.0, 12.02], [0.52, 5.23, 12.18], [1.7, 0.45, 12.84], [1.46, 4.98, 12.9], [0.97, 0.0, 13.65], [2.35, 4.69, 13.65], [0.0, 0.0, 15.02], [3.32, 4.69, 15.02], [4.98, 2.35, 15.02], [4.98, 7.04, 15.02], [4.29, 3.33, 15.02], [5.67, 1.37, 15.02], [4.29, 6.06, 15.02], [5.67, 8.02, 15.02], [2.35, 4.69, 16.38], [0.97, 0.0, 16.38], [1.66, 4.69, 17.36], [1.66, 0.0, 17.36], [0.97, 4.69, 18.34], [2.35, 0.0, 18.34], [0.0, 4.69, 19.71], [3.32, 0.0, 19.71], [4.98, 7.04, 19.71], [4.98, 2.35, 19.71], [4.29, 8.02, 19.71], [5.67, 6.06, 19.71], [4.29, 1.37, 19.71], [5.67, 3.33, 19.71], [2.37, 0.05, 21.13], [0.96, 4.5, 21.07], [1.25, 9.04, 21.35], [1.62, 4.44, 22.07], [0.16, 8.58, 21.66], [2.26, 4.42, 23.1], [6.32, 8.46, 23.29], [3.38, 3.7, 24.22], [4.46, 1.03, 23.66], [5.3, 5.81, 23.92], [3.88, 2.12, 23.57], [4.91, 9.29, 23.59], [4.78, 4.67, 23.97], [5.99, 6.84, 23.77], [1.09, 9.15, 24.06], [1.45, 9.28, 25.24], [2.57, 0.33, 25.9], [4.39, 9.23, 37.66], [4.39, 2.19, 37.66], [3.28, 1.4, 35.57], [5.49, 0.62, 35.57], [4.39, 9.23, 33.48], [4.39, 2.19, 33.48], [3.28, 1.4, 31.38], [5.49, 0.62, 31.38], [4.39, 9.23, 29.29], [4.39, 2.19, 29.29], [3.28, 1.4, 27.2], [5.49, 0.62, 27.2], [4.39, 4.53, 37.66], [4.39, 6.88, 37.66], [3.28, 6.1, 35.57], [5.49, 5.32, 35.57], [4.39, 4.53, 33.48], [4.39, 6.88, 33.48], [3.28, 6.1, 31.38], [5.49, 5.32, 31.38], [4.39, 4.53, 29.29], [4.39, 6.88, 29.29], [3.28, 6.1, 27.2], [5.49, 5.32, 27.2], [6.6, 1.4, 37.66], [6.6, 3.75, 37.66], [5.49, 2.97, 35.57], [1.07, 2.19, 35.57], [6.6, 1.4, 33.48], [6.6, 3.75, 33.48], [5.49, 2.97, 31.38], [1.07, 2.19, 31.38], [6.6, 1.4, 29.29], [6.6, 3.75, 29.29], [5.49, 2.97, 27.2], [1.07, 2.19, 27.2], [6.6, 6.1, 37.66], [6.6, 8.45, 37.66], [5.49, 7.66, 35.57], [1.07, 6.88, 35.57], [6.6, 6.1, 33.48], [6.6, 8.45, 33.48], [5.49, 7.66, 31.38], [1.07, 6.88, 31.38], [6.6, 6.1, 29.29], [6.6, 8.45, 29.29], [5.49, 7.66, 27.2], [1.07, 6.88, 27.2], [2.17, 2.97, 37.66], [2.17, 5.32, 37.66], [1.07, 4.53, 35.57], [3.28, 3.75, 35.57], [2.17, 2.97, 33.48], [2.17, 5.32, 33.48], [1.07, 4.53, 31.38], [3.28, 3.75, 31.38], [2.17, 2.97, 29.29], [2.17, 5.32, 29.29], [1.07, 4.53, 27.2], [3.28, 3.75, 27.2], [2.17, 7.66, 37.66], [2.17, 0.62, 37.66], [1.07, 9.23, 35.57], [3.28, 8.45, 35.57], [2.17, 7.66, 33.48], [2.17, 0.62, 33.48], [1.07, 9.23, 31.38], [3.28, 8.45, 31.38], [2.17, 7.66, 29.29], [2.17, 0.62, 29.29], [1.07, 9.23, 27.2], [3.28, 8.45, 27.2]], "relaxed_positions_A": [[1.83, 4.97, 7.14], [1.46, 5.06, 8.26], [1.13, 5.14, 9.48], [6.59, 5.15, 10.59], [3.69, 0.44, 11.12], [4.73, 7.36, 10.72], [5.07, 2.67, 10.48], [3.88, 8.24, 10.96], [5.46, 6.46, 10.5], [4.66, 1.5, 10.37], [5.55, 3.74, 10.55], [2.43, 1.0, 12.02], [0.52, 5.23, 12.18], [1.7, 0.45, 12.84], [1.46, 4.98, 12.9], [0.97, 0.0, 13.65], [2.35, 4.69, 13.65], [0.0, 0.0, 15.02], [3.32, 4.69, 15.02], [4.98, 2.35, 15.02], [4.98, 7.04, 15.02], [4.29, 3.33, 15.02], [5.67, 1.37, 15.02], [4.29, 6.06, 15.02], [5.67, 8.02, 15.02], [2.35, 4.69, 16.38], [0.97, 0.0, 16.38], [1.66, 4.69, 17.36], [1.66, 0.0, 17.36], [0.97, 4.69, 18.34], [2.35, 0.0, 18.34], [0.0, 4.69, 19.71], [3.32, 0.0, 19.71], [4.98, 7.04, 19.71], [4.98, 2.35, 19.71], [4.29, 8.02, 19.71], [5.67, 6.06, 19.71], [4.29, 1.37, 19.71], [5.67, 3.33, 19.71], [2.25, -0.07, 21.02], [0.98, 4.69, 21.08], [1.06, 9.31, 21.23], [1.5, 4.89, 22.15], [-0.12, 9.27, 21.53], [2.02, 5.06, 23.23], [6.01, 10.13, 22.93], [3.47, 5.25, 24.19], [4.76, 3.13, 23.02], [4.67, 7.9, 23.85], [4.63, 4.29, 23.28], [4.89, 11.36, 22.67], [3.96, 6.93, 23.81], [5.35, 8.94, 24.01], [0.79, 10.88, 23.45], [1.74, 10.73, 24.19], [2.7, 1.29, 24.94], [4.48, 10.35, 36.71], [4.48, 3.31, 36.71], [3.37, 2.52, 34.62], [5.59, 1.74, 34.62], [4.48, 10.35, 32.53], [4.48, 3.31, 32.53], [3.38, 2.53, 30.49], [5.58, 1.75, 30.49], [4.49, 10.35, 28.44], [4.48, 3.33, 28.43], [3.43, 2.58, 26.32], [5.61, 1.79, 26.57], [4.48, 5.65, 36.71], [4.48, 8.0, 36.71], [3.37, 7.22, 34.62], [5.59, 6.44, 34.62], [4.48, 5.65, 32.53], [4.48, 8.0, 32.53], [3.37, 7.23, 30.47], [5.58, 6.45, 30.48], [4.48, 5.67, 28.44], [4.48, 8.02, 28.39], [3.38, 7.24, 26.22], [5.62, 6.46, 26.53], [6.69, 2.52, 36.71], [6.69, 4.87, 36.71], [5.59, 4.09, 34.62], [1.16, 3.31, 34.62], [6.69, 2.52, 32.53], [6.69, 4.87, 32.53], [5.59, 4.1, 30.48], [1.16, 3.32, 30.5], [6.7, 2.54, 28.47], [6.7, 4.88, 28.44], [5.59, 4.13, 26.31], [1.14, 3.35, 26.55], [6.69, 7.22, 36.71], [6.69, 9.57, 36.71], [5.59, 8.78, 34.62], [1.16, 8.0, 34.62], [6.69, 7.22, 32.53], [6.69, 9.57, 32.53], [5.58, 8.79, 30.48], [1.16, 8.01, 30.49], [6.69, 7.23, 28.44], [6.69, 9.57, 28.45], [5.62, 8.84, 26.19], [1.17, 7.99, 26.53], [2.27, 4.09, 36.71], [2.27, 6.44, 36.71], [1.16, 5.65, 34.62], [3.37, 4.87, 34.62], [2.27, 4.09, 32.53], [2.27, 6.44, 32.53], [1.16, 5.67, 30.48], [3.37, 4.88, 30.49], [2.27, 4.1, 28.44], [2.28, 6.45, 28.42], [1.17, 5.67, 26.29], [3.39, 4.9, 26.43], [2.27, 8.78, 36.71], [2.27, 1.74, 36.71], [1.16, 10.35, 34.62], [3.37, 9.57, 34.62], [2.27, 8.78, 32.53], [2.27, 1.74, 32.53], [1.16, 10.36, 30.48], [3.37, 9.57, 30.49], [2.28, 8.79, 28.43], [2.28, 1.76, 28.46], [1.14, 10.32, 26.44], [3.39, 9.58, 26.49]], "largest_force_eV_per_A": 0.851}, "notes_on_the_results": {"warnings": ["The slab of SiC₂N₄ carries a field, by which its levels are put 0.72 eV higher at the interface than in its middle. The values are less sure for that.", "Alone, the slab of SiC₂N₄ has states deep in its gap, as a face that isn't fully reconstructed does. Its bare levels, the dipole and the work may therefore be far from a real surface's, and so may the line-up where the crystals hardly bond.", "The joined cell has rearranged, moving an atom of N in SiC₂N₄ by 3.1 Å, and another search could end elsewhere.", "Alone, the slab of SiC₂N₄ has rearranged, moving an atom of N by 3.4 Å. Its bare levels are that slab's, and the work is measured against it.", "In the joined cell, through much of the slab of SiC₂N₄, some distances between neighbours have changed by about 0.7 Å beyond any strain, so it may no longer have the structure that is named.", "Relaxation hadn't settled in the joined cell (0.85 eV/Å)."]}, "run_times": ["structure search with the learned potential PET-MAD and D3 (128 atoms): 584 s on 16 vCPUs (AMD EPYC).", "r²SCAN+rVV10 potentials and edges of a bulk crystal in our DFT code (14 atoms): 5 s on 16 vCPUs (AMD EPYC).", "HSE06 band edges of a bulk crystal in our DFT code (14 atoms): 7 s on 16 vCPUs (AMD EPYC).", "r²SCAN+rVV10 relaxation of a slab in our DFT code, 5 runs (56 to 128 atoms): 61 to 3,810 s each on 16 vCPUs (AMD EPYC).", "r²SCAN+rVV10 single point of a slab in our DFT code (128 atoms): 445 s on 60 vCPUs (AMD EPYC).", "r²SCAN+rVV10 single point of a slab in our DFT code, 2 runs (56 to 72 atoms): 87 to 341 s each on 16 vCPUs (AMD EPYC, Intel Xeon)."]}